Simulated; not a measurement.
{"series": "Wet etching by HO₂⁻, as an oxidant, with 3 further water molecules: Si–GeH₃, with GeH₃ or OSiH₃ on the centre", "what_changes": "the number of OSiH₃ groups on the centre", "about": "These values are gathered from the members' own records, and the series may have further members that aren't given here. A pair of members is compared in the methods that have both. The methods disagree on it if two put it in opposite orders, each by more than any stated margin, and it's otherwise too close to tell if one is within that margin. Signs are counted likewise. A percentage is null where the mean size is within the margin. Agreement between methods doesn't show that they're right.", "quantities": [{"quantity": "the free-energy barrier at 25 °C, in kJ/mol, as the largest rise from the separate reactants, their complex or an intermediate", "methods_and_checks": ["Each cluster is a free molecule, whose name gives the bond that breaks after a dash, or as atoms 1 and 2 of its SMILES, and one step's rate isn't a film's etch rate. The functionals' values are def2-TZVPD single points by PySCF 2.15.1, in SMD water unless another continuum is named, on B3LYP-D4's structures, which a learned potential proposed, and with B3LYP-D4's vibrations. Any CCSD(T) is Psi4 1.11's DLPNO, with MP2's correction to the basis limit and ωB97M-V's solvation. The separate reactants are the cluster alone, and the etchant with its waters, each at 1 mol/L but for water, which is pure. Every method's barrier is along the path whose top is the lowest found by ωB97M-V, though it may start from a minimum beside that path, and every method's highest free energy is on that same path, which needn't be the lowest by the other methods. These calculations missed their check against measurements. ωB97M-V's barriers are 13 kJ/mol (17%) off on average for molecules in water, and order 49 of 53 clearly different pairs rightly, but its differences are about as far off as the measured ones are large. Against films' etch rates it's 27 kJ/mol (30%) off for Si, Ge and their compounds, and 44 (54%) too low for metals' oxides. It orders only 24 of 35 clear pairs of films rightly, and wrongly makes nitride faster than silica in dilute HF, and Ge slower than Si in H₂O₂.", "In our oxidations by peroxides, ωB97M-V is on average 14 kJ/mol (about 12% of the barrier) above CCSD(T) at 100 highest saddles whose O–O is over 1.7 Å, by up to 49, but on average level with it at 292 shorter ones. So a barrier with a long O–O is probably too high, and its choice between two mechanisms with unlike O–O lengths is unreliable.", "The products' complex is the lowest oxidised form that was found, which may lie further steps beyond the last saddle."], "members": [{"member": "Si(GeH₃)₃–GeH₃", "note": "Oxidation in several steps.", "ωB97M-V": 84.4, "PBE0-D3(BJ)": 77.4, "r²SCAN-D4": 53.7, "LC-ωPBE-D3(BJ)": 118.5, "ωB97M-V in C-PCM": 78.2}, {"member": "Si(OSiH₃)(GeH₃)₂–GeH₃", "note": "Oxidation in several steps. Its record lists a doubt.", "ωB97M-V": 37.8, "PBE0-D3(BJ)": 41.5, "r²SCAN-D4": 37.3, "LC-ωPBE-D3(BJ)": 57.5, "ωB97M-V in C-PCM": 49.2}, {"member": "Si(OSiH₃)₂(GeH₃)–GeH₃", "note": "Oxidation in several steps. Its record lists a doubt.", "ωB97M-V": 48.6, "PBE0-D3(BJ)": 49.7, "r²SCAN-D4": 46.5, "LC-ωPBE-D3(BJ)": 52.5, "ωB97M-V in C-PCM": 52.4}, {"member": "Si(OSiH₃)₃–GeH₃", "note": "Oxidation in several steps. Its record lists a doubt.", "ωB97M-V": 47.3, "PBE0-D3(BJ)": 49.9, "r²SCAN-D4": 43.4, "LC-ωPBE-D3(BJ)": 75.9, "ωB97M-V in C-PCM": 46.6}], "agreement": {"margin": 4.0, "all methods": {"on_each_member's_sign": {"agree": 4, "disagree": 0}, "on_each_pair's_order": {"agree": 3, "disagree": 2, "too_close_to_tell": 1}}, "PBE0-D3(BJ) against ωB97M-V": {"on_each_member's_sign": {"agree": 4, "disagree": 0}, "on_each_pair's_order": {"agree": 5, "disagree": 0, "too_close_to_tell": 1}, "mean_difference": 0.1, "mean_absolute_difference_as_percent_of_the_mean_size": 6.6, "mean_absolute_difference_in_changes_between_members_as_percent_of_their_mean_size": 23.8}, "r²SCAN-D4 against ωB97M-V": {"on_each_member's_sign": {"agree": 4, "disagree": 0}, "on_each_pair's_order": {"agree": 5, "disagree": 0, "too_close_to_tell": 1}, "mean_difference": -9.3, "mean_absolute_difference_as_percent_of_the_mean_size": 17.1, "mean_absolute_difference_in_changes_between_members_as_percent_of_their_mean_size": 65.5}, "LC-ωPBE-D3(BJ) against ωB97M-V": {"on_each_member's_sign": {"agree": 4, "disagree": 0}, "on_each_pair's_order": {"agree": 4, "disagree": 1, "too_close_to_tell": 1}, "mean_difference": 21.6, "mean_absolute_difference_as_percent_of_the_mean_size": 39.6, "mean_absolute_difference_in_changes_between_members_as_percent_of_their_mean_size": 70.5}, "ωB97M-V in C-PCM against ωB97M-V": {"on_each_member's_sign": {"agree": 4, "disagree": 0}, "on_each_pair's_order": {"agree": 3, "disagree": 0, "too_close_to_tell": 3}, "mean_difference": 2.08, "mean_absolute_difference_as_percent_of_the_mean_size": 10.1, "mean_absolute_difference_in_changes_between_members_as_percent_of_their_mean_size": 40.6}}}, {"quantity": "the path's highest free energy above the separate reactants at 25 °C, in kJ/mol", "methods_and_checks": ["Each cluster is a free molecule, whose name gives the bond that breaks after a dash, or as atoms 1 and 2 of its SMILES, and one step's rate isn't a film's etch rate. The functionals' values are def2-TZVPD single points by PySCF 2.15.1, in SMD water unless another continuum is named, on B3LYP-D4's structures, which a learned potential proposed, and with B3LYP-D4's vibrations. Any CCSD(T) is Psi4 1.11's DLPNO, with MP2's correction to the basis limit and ωB97M-V's solvation. The separate reactants are the cluster alone, and the etchant with its waters, each at 1 mol/L but for water, which is pure. Every method's barrier is along the path whose top is the lowest found by ωB97M-V, though it may start from a minimum beside that path, and every method's highest free energy is on that same path, which needn't be the lowest by the other methods. These calculations missed their check against measurements. ωB97M-V's barriers are 13 kJ/mol (17%) off on average for molecules in water, and order 49 of 53 clearly different pairs rightly, but its differences are about as far off as the measured ones are large. Against films' etch rates it's 27 kJ/mol (30%) off for Si, Ge and their compounds, and 44 (54%) too low for metals' oxides. It orders only 24 of 35 clear pairs of films rightly, and wrongly makes nitride faster than silica in dilute HF, and Ge slower than Si in H₂O₂.", "In our oxidations by peroxides, ωB97M-V is on average 14 kJ/mol (about 12% of the barrier) above CCSD(T) at 100 highest saddles whose O–O is over 1.7 Å, by up to 49, but on average level with it at 292 shorter ones. So a barrier with a long O–O is probably too high, and its choice between two mechanisms with unlike O–O lengths is unreliable.", "The products' complex is the lowest oxidised form that was found, which may lie further steps beyond the last saddle."], "members": [{"member": "Si(GeH₃)₃–GeH₃", "ωB97M-V": 84.4, "PBE0-D3(BJ)": 77.4, "r²SCAN-D4": 53.7, "LC-ωPBE-D3(BJ)": 118.5, "ωB97M-V in C-PCM": 78.2}, {"member": "Si(OSiH₃)(GeH₃)₂–GeH₃", "ωB97M-V": 37.8, "PBE0-D3(BJ)": 41.5, "r²SCAN-D4": 37.3, "LC-ωPBE-D3(BJ)": 57.5, "ωB97M-V in C-PCM": 49.2}, {"member": "Si(OSiH₃)₂(GeH₃)–GeH₃", "ωB97M-V": 48.6, "PBE0-D3(BJ)": 49.7, "r²SCAN-D4": 46.5, "LC-ωPBE-D3(BJ)": 52.5, "ωB97M-V in C-PCM": 52.4}, {"member": "Si(OSiH₃)₃–GeH₃", "ωB97M-V": 47.3, "PBE0-D3(BJ)": 49.9, "r²SCAN-D4": 43.4, "LC-ωPBE-D3(BJ)": 75.9, "ωB97M-V in C-PCM": 46.6}], "agreement": {"margin": 4.0, "all methods": {"on_each_member's_sign": {"agree": 4, "disagree": 0}, "on_each_pair's_order": {"agree": 3, "disagree": 2, "too_close_to_tell": 1}}, "PBE0-D3(BJ) against ωB97M-V": {"on_each_member's_sign": {"agree": 4, "disagree": 0}, "on_each_pair's_order": {"agree": 5, "disagree": 0, "too_close_to_tell": 1}, "mean_difference": 0.1, "mean_absolute_difference_as_percent_of_the_mean_size": 6.6, "mean_absolute_difference_in_changes_between_members_as_percent_of_their_mean_size": 23.8}, "r²SCAN-D4 against ωB97M-V": {"on_each_member's_sign": {"agree": 4, "disagree": 0}, "on_each_pair's_order": {"agree": 5, "disagree": 0, "too_close_to_tell": 1}, "mean_difference": -9.3, "mean_absolute_difference_as_percent_of_the_mean_size": 17.1, "mean_absolute_difference_in_changes_between_members_as_percent_of_their_mean_size": 65.5}, "LC-ωPBE-D3(BJ) against ωB97M-V": {"on_each_member's_sign": {"agree": 4, "disagree": 0}, "on_each_pair's_order": {"agree": 4, "disagree": 1, "too_close_to_tell": 1}, "mean_difference": 21.6, "mean_absolute_difference_as_percent_of_the_mean_size": 39.6, "mean_absolute_difference_in_changes_between_members_as_percent_of_their_mean_size": 70.5}, "ωB97M-V in C-PCM against ωB97M-V": {"on_each_member's_sign": {"agree": 4, "disagree": 0}, "on_each_pair's_order": {"agree": 3, "disagree": 0, "too_close_to_tell": 3}, "mean_difference": 2.08, "mean_absolute_difference_as_percent_of_the_mean_size": 10.1, "mean_absolute_difference_in_changes_between_members_as_percent_of_their_mean_size": 40.6}}}]}